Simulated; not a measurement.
{"reaction": "Si(CH3)2(N(CH3)2)2 + Si(OH)(CH3)(OSiH3)2 → Si(CH3)(OSiH3)2(OSi(CH3)2(N(CH3)2)) + HN(CH3)2", "site": "Si(OH)(CH3)(OSiH3)2 stands for a silanol beside a methyl. The surface is a low-k SiOCH.", "what": "Exchange. It breaks Si–N and H–O, and makes Si–O and H–N.", "about": "In area-selective deposition, unwanted growth often starts at a few sites or flaws of the surface that should stay bare. This is one first reaction at such a site, of a precursor, a fragment of one, an inhibitor, a co-reactant or a by-product. The second reactant is a small molecule that stands for one site of a surface, and its other groups only cap the bonds that would go on into the solid. It's free in the gas, so it lacks the solid's stiffness, crowding and neighbouring sites, and a cap that bends round and binds can set a value or a trend. Each molecule is taken as a monomer, though some dimerise, as many of Al's do. The entropies and rates are those of two free molecules, so they don't give a chance of sticking to a surface. The reaction was listed by rule, so the same pair may react faster in another way, and its molecules may never have been made. A complex may be held by a cap, and needn't be the lowest. Formulas show which atoms were joined at the start, and no multiple bonds.", "method": {"program": "PySCF 2.15.1, in Gaussian basis sets with density fitting. Elements beyond Kr have scalar-relativistic core potentials, and lighter ones no relativity.", "search": "The learned potential OrbMol-v2 searched each molecule's shapes, conformers and spins. It sought the path from random guesses with the bonds half made, and by drawing the free molecules together, and followed each saddle down on both sides. Isomers of one complex are taken to interconvert freely.", "structures": "The lowest few forms of each molecule and the lowest path's saddles were relaxed in ωB97X-D3(BJ), in def2-TZVP with def2-SVP on C and H. So were that path's intermediates, and the reactants' complex and the deepest one where the potential binds them by over 34 kJ/mol, in one whole spin. That functional also gave the harmonic vibrations (by finite differences), the dipoles, the Mayer bond orders and the Hirshfeld charges, whose free atoms are spherical, spin-restricted Hartree–Fock ones.", "energies": "Single points on those structures in def2-TZVPD, with no counterpoise correction. ωB97M-V is the main method, and each molecule has the spin that is lowest in it. Open shells are unrestricted, and so is a singlet saddle, pair's complex or molecule with a partly filled d shell, where ωB97X-D3(BJ) finds that lower. Those states were tested for stability only in that functional, from which the others start. The d⁰ molecules of Cr, Ru and Os were tested too, unless a doubt says otherwise, but are taken as open shells only where all four functionals prefer that by 8 kJ/mol or more, since exact exchange favours it. Other singlet molecules are restricted and untested. r²SCAN has no exact exchange, and usually puts barriers too low. Spin–orbit coupling is left out, but for the levels of free O, OH and halogen atoms, which are from separate first-order PBE0 runs in our DFT code.", "thermal_terms": "Ideal gases at 1 bar, of rigid rotors with unscaled harmonic vibrations, each in one conformer. The entropy of modes under about 100 cm⁻¹ is damped by Grimme's formula. All the methods share these terms.", "rates": "Transition-state theory from the free reactants over each saddle, with Eckart's tunnelling. That is in series with their meeting, as hard spheres 5 Å across, and with the products' parting, by detailed balance with such a meeting (or for a single product, with its falling apart at kT/h). They're forward rates, in the limit of high pressure, with any complex in a steady state. An error of 10 kJ/mol changes one eightfold at 300 °C. The shared entropies' error can be tenfold too, and isn't in the spread."}, "known_errors": ["Against measurements on small molecules, ωB97M-V missed three of our five marks. Its reaction enthalpies are off by 7 kJ/mol on average (8%) in 27 cases with no transition metal, which passed, and by 20 (24%) in 14 with one, which missed. Its 16 rates of abstraction are off threefold on average, which passed. Its 12 other rates are off twentyfold, and their changes between like cases by 106%, which missed. The worst are its only two of transition metals: Ti(NMe2)4 with NH3 is ten million times too slow, for no known reason, and Fe(CO)4 with H2, which changes spin, 20,000 times too fast. Its 20 activation energies are off by 7 kJ/mol (42%), which missed. In that order CCSD(T), which lacks that Ti case, is off by 6%, 16%, elevenfold, eightfold and 21%. Four more cases have no calculated rate. Nearly all the rates are of silanes and germanes, and none is of Mo, W, Ru, Rh or Ir, nor of an exchange between centres, a silylation, an addition to an oxo or a transfer of O.", "In 47 random cases with a rate, most of them small, a separate search from other random starts gave one over ten times higher in 1 (2%), by 300,000 times, and over ten times lower in 2.", "DFT refines only the potential's lowest saddle for a stage, unless that fails. ", "No site's model was checked against a measurement on a surface. So a small difference between two sites may be chance."], "molecules": {"Si(CH3)2(N(CH3)2)2": {"spin": "singlet", "reacting_bonds": ["Si–N 1.73 Å, order 1.09"], "charges_e": ["Si +0.43"], "dipole_D": 0.1, "symmetry_number": 2}, "Si(OH)(CH3)(OSiH3)2": {"spin": "singlet", "reacting_bonds": ["H–O 0.96 Å, order 0.93"], "dipole_D": 0.54, "symmetry_number": 1}, "Si(CH3)(OSiH3)2(OSi(CH3)2(N(CH3)2))": {"spin": "singlet", "reacting_bonds": ["Si–O 1.65 Å, order 1.10"], "charges_e": ["Si +0.47"], "dipole_D": 1.31, "symmetry_number": 1}, "HN(CH3)2": {"spin": "singlet", "reacting_bonds": ["H–N 1.01 Å, order 0.98"], "dipole_D": 1.07, "symmetry_number": 1}}, "reaction_enthalpy_at_298_K_kJ_mol": {"ωB97M-V": -82.4, "PW6B95-D3(BJ)": -88.6, "PBE0-D3(BJ)": -78.6, "r²SCAN-D4": -81.8, "range": "10.0 kJ/mol, 12% of their mean size", "signs": "agree"}, "of_which_zero_point_kJ_mol": 8.4, "reaction_entropy_at_298_K_J_mol_K": -49.7, "ωB97M-V_reaction_free_energy_at_1_bar_kJ_mol": {"100 °C": -64.6, "200 °C": -60.6, "300 °C": -56.6, "400 °C": -52.7}, "paths": [{"whole_spin": "singlet", "tries": 224, "path": "The lowest found. A lower one may exist.", "stages": [{"saddle_between": "the reactants' complex and the products' complex, by descents on the potential, whose saddle is like this one", "imaginary_mode_cm-1": "96i", "enthalpy_over_the_free_reactants_at_298_K_kJ_mol": {"ωB97M-V": 23.4, "PW6B95-D3(BJ)": 22.9, "PBE0-D3(BJ)": 25.9, "r²SCAN-D4": 25.7, "range": "3.0 kJ/mol, 12% of their mean size", "signs": "agree"}, "of_which_zero_point_kJ_mol": 15.7, "entropy_at_298_K_J_mol_K": -242.1, "parting": ["Si–N 1.92 Å, order 0.72", "H–O 1.65 Å, order 0.12"], "forming": ["Si–O 2.30 Å, order 0.29", "H–N 1.04 Å, order 0.84"], "charge_on_the_first_reactants_atoms_e": 0.37, "structure_Å": "C 0.00 0.00 0.00; H 0.58 0.60 0.71; H -0.95 0.51 -0.20; H 0.57 -0.11 -0.93; N -0.27 -1.33 0.57; C 0.97 -2.02 0.98; H 1.52 -1.40 1.70; H 0.71 -2.98 1.45; H 1.59 -2.19 0.10; Si -1.43 -2.41 -0.51; C -1.69 -4.13 0.16; H -1.14 -4.32 1.10; H -2.75 -4.22 0.41; H -1.42 -4.91 -0.57; C -2.89 -1.49 -1.22; H -2.89 -0.42 -0.97; H -2.96 -1.60 -2.31; H -3.79 -1.91 -0.76; N -0.35 -2.63 -1.87; C -0.26 -1.71 -2.99; H -0.47 -2.22 -3.95; H 0.75 -1.26 -3.08; H -0.98 -0.88 -2.89; C 0.63 -3.69 -1.98; H 0.46 -4.31 -2.88; H 1.66 -3.29 -2.05; H 0.59 -4.35 -1.10; C -5.13 -2.86 2.11; H -5.59 -2.51 1.17; H -4.86 -3.92 1.99; H -5.89 -2.79 2.91; Si -3.63 -1.85 2.54; O -2.46 -1.85 1.47; H -0.93 -1.24 1.38; O -3.04 -2.42 3.99; Si -1.46 -2.68 4.28; H -0.61 -1.50 3.93; H -1.29 -2.95 5.73; H -0.93 -3.85 3.53; O -4.14 -0.29 2.82; Si -3.34 1.03 2.30; H -1.89 0.99 2.65; H -3.44 1.22 0.83; H -3.94 2.23 2.96"}], "lowest_complexes_found": [{"what": "the reactants' complex", "enthalpy_over_the_free_reactants_at_298_K_kJ_mol": {"ωB97M-V": -48.2, "PW6B95-D3(BJ)": -45.7, "PBE0-D3(BJ)": -50.7, "r²SCAN-D4": -50.2, "range": "5.0 kJ/mol, 10% of their mean size", "signs": "agree"}, "entropy_at_298_K_J_mol_K": -206.3, "parting": ["Si–N 1.77 Å, order 0.92", "H–O 1.00 Å, order 0.83"], "forming": ["Si–O 3.56 Å, order 0.04", "H–N 1.72 Å, order 0.10"], "charge_on_the_first_reactants_atoms_e": 0.15}]}], "rates": {"°C": [100, 200, 300, 400], "log10_rate_constant_cm3_per_molecule_and_s": {"ωB97M-V": [-22.3, -21.5, -20.9, -20.5], "PW6B95-D3(BJ)": [-22.3, -21.4, -20.9, -20.5], "PBE0-D3(BJ)": [-22.7, -21.8, -21.1, -20.7], "r²SCAN-D4": [-22.7, -21.7, -21.1, -20.7], "range": [0.4, 0.4, 0.2, 0.2]}, "ωB97M-V_log10_chance_per_collision": [-12.8, -12.0, -11.4, -11.0], "ωB97M-V_limited_at_300_°C_by": "a saddle", "ωB97M-V_tunnelling_factor_at_the_highest_saddle": [1.0, 1.0, 1.0, 1.0]}, "doubts": ["Some of these results are doubtful; see the notes after them."], "notes_on_the_results": {"doubts": ["On the potential the singlet saddle's descent towards the products stops in a strained form, about 90 kJ/mol over them. The way between the two wasn't sought, so the barrier may be higher."]}, "run_times": ["search over shapes, conformers and spins, with the learned potential OrbMol-v2, 2 runs (27 to 34 atoms): 131 to 386 s each on 16 vCPUs (AMD EPYC).", "ωB97X-D3(BJ) relaxations and vibrations, and single points in four functionals, in PySCF, 2 runs (17 to 27 atoms): 1,464 to 2,065 s each on 8 vCPUs (AMD EPYC).", "search over shapes, conformers and spins, with the learned potential OrbMol-v2, 2 runs (10 to 17 atoms): 25 to 109 s each on 4 vCPUs (AMD EPYC).", "ωB97X-D3(BJ) relaxations and vibrations, and single points in four functionals, in PySCF (34 atoms): 3,127 s on 32 vCPUs (Intel Xeon).", "ωB97X-D3(BJ) relaxations and vibrations, and single points in four functionals, in PySCF (10 atoms): 95 s on 4 vCPUs (AMD EPYC).", "search for a reaction's path, with the learned potential OrbMol-v2 (44 atoms): 4,100 s on 16 vCPUs (AMD EPYC).", "ωB97X-D3(BJ) saddle search and vibrations, and single points in four functionals, in PySCF (44 atoms): 16,718 s on 32 vCPUs (AMD EPYC).", "ωB97X-D3(BJ) relaxation of a complex, its vibrations, and single points in four functionals, in PySCF (44 atoms): 9,289 s on 32 vCPUs (AMD EPYC).", "search for a reaction's path, with the learned potential OrbMol-v2 (44 atoms): 1,732 s on 32 vCPUs (AMD EPYC)."]}